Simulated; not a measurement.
{"material": "P6₃/mmc Nb₂AlC(0001) on P6₃/mmc MoTe₂(0001)", "family": "metals on semiconductors and insulators", "design": {"substrate": "MoTe2", "film": "Nb2AlC", "fit": 1}, "method": "One abrupt interface between two stoichiometric slabs in vacuum, at 0 K, with the film strained to the substrate. Indices are on the axes of each space group's standard setting. Each crystal was relaxed beforehand in r²SCAN+rVV10 in VASP. The learned potential PET-MAD ranked its faces and endings, and with D3 chose the arrangement, and but for magnetic metals and some other magnets set the film's thinning and inner displacements and each slab's far face, which DFT holds as they are. r²SCAN+rVV10 in our DFT code (PAW, 480 eV, dipole correction) relaxed up to 6 Å on each side of the interface, and the same atoms of each slab alone, for up to three pairs of endings. The values are those of the pair with the highest work of separation less the cost of its two cuts, which is the potential's less what the bare slabs gain in DFT. Band edges are those of the unstrained bulk crystals in HSE06, plus any spin–orbit shift from r²SCAN in VASP, lined up by the atoms' potentials in each slab's middle, and followed to the interface along any field there.", "check_against_measurements": {"summary": "The barriers were compared with published measurements on 249 pairs, whatever face was measured and with a pair's two barriers related by its measured gap, and were 0.45 eV off for electrons and 0.53 for holes (root mean square), with the largest misses on wide gaps. Their differences between two substrates under one metal beat predicting none, though for electrons only narrowly without the gaps of over 5 eV, but those between two metals on one substrate didn't: they were 0.44 eV off against 0.38, though 70% of those measured at 0.2 eV or more had the right sign. The works were compared with those of 62 pairs, mostly from liquid drops on ceramics or glass and then raised by 28% (the median by which the solid metals' calculated surface energies exceed their liquids' measured surface tensions), and were 0.76 J/m² too high on average, most of all on nitrides, SiC and diamond, and their differences were worse than predicting none (1.04 against 0.54 J/m²). The dipole is unchecked. Where two metals' barriers were calculated to differ by 0.65 eV or more, the measured difference was typically a third of that, so a ranking of metals is the calculation's, and may not hold in real contacts. The 25 electron barriers that were calculated at 0.6 eV or less, with 1.5 eV or more for holes, were 0.5 eV too low on average. About a fifth of the library was added after this comparison: most of its magnets, ordered alloys and semimetals, every crystal of over 24 atoms, and those with Pr, Nd or a noble gas. Eleven electron barriers with those metals, seven of them Cr's, were then 0.77 eV off, or 0.43 without Cr on BN, which was 2.2 eV too low. Three more were stopped unfinished.", "properties": {"electron barrier": {"bar": "missed, with an error in a change of substrate of 0.63 eV, against a bar of 0.40 and 1.31 for predicting no change", "least_change_taken_as_resolved": "0.65 eV"}, "hole barrier": {"bar": "missed, with an error in a change of substrate of 0.80 eV, against a bar of 0.40 and 1.71 for predicting no change", "least_change_taken_as_resolved": "0.8 eV"}}, "failed": {"a barrier's change between two metals on one substrate": "an error of 0.44 eV, against a bar of 0.40 and 0.38 for predicting no change", "work of separation": "an error in a change of 1.04 J/m², against a bar of 0.45 and 0.54 for predicting no change"}}, "known_limit": "Against measurements of liquid metals on crystals with a gap, this method's works of separation did worse than predicting no change. They are those of ideal, clean faces, and can be many times the measured ones, above all on diamond, SiC and nitrides.", "warnings": ["Nothing tests how far the two crystals would react in time, or whether this interface could be grown. Other faces, endings or oxygen contents can give very different values."], "substrate": {"formula": "MoTe2", "space_group": "P6_3/mmc", "lattice_lengths_A": [3.546, 3.546, 14.239], "face": "(0001)", "cells_in_the_ending": 1, "outer_planes_before_relaxing": "Te, Mo at 1.8 Å", "on_the_relaxed_bare_face": "each element's outermost atom lies at a depth of 0.0 Å for Te and 1.8 Å for Mo", "hse06_gap_eV": 1.21, "r2scan_rvv10_gap_without_spin_orbit_coupling_eV": 0.9, "spin_orbit_coupling_included": true, "bare_ionisation_energy_eV": 5.14, "bare_electron_affinity_eV": 3.93}, "film": {"formula": "Nb2AlC", "space_group": "P6_3/mmc", "lattice_lengths_A": [3.097, 3.097, 13.922], "face": "(0001)", "cells_in_the_ending": 1, "outer_planes_before_relaxing": "Nb, C at 1.3 Å, Nb at 2.5 Å", "on_the_relaxed_bare_face": "each element's outermost atom lies at a depth of 0.0 Å for Nb, 1.2 Å for C and 4.7 Å for Al", "note": "The lattice lengths are the unstrained crystal's, and the bare levels the strained film's.", "bare_work_function_eV": 4.86}, "fit": "4 cells of Nb₂AlC(0001) on 3 of MoTe₂(0001), with [2-1-10] along [1-100], in 32.7 Å² and 68 atoms; the film is strained by −0.8% and −0.8% in the plane and +0.8% along its normal", "values": {"electron_barrier_eV": 0.41, "hole_barrier_eV": 0.8, "work_of_separation_J_per_m2": 1.89, "shortest_distance_across_A": 2.85, "interface_dipole_eV": 0.52}, "standard_errors": {}, "definitions": {"electron_barrier_eV": "The substrate's conduction edge less the Fermi level.", "hole_barrier_eV": "The Fermi level less the substrate's valence edge.", "work_of_separation_J_per_m2": "The energy to part the interface into two relaxed slabs, with the film still strained.", "shortest_distance_across_A": "The shortest distance between an atom of the substrate and one of the film.", "interface_dipole_eV": "How far joining raises the film's levels against the substrate's, from where a common vacuum level puts them."}, "search": ["the learned potential PET-MAD, with D3's dispersion, relaxed 32 placings of 2 pairs of endings, and has a work of separation of 2.37 J/m² for this one", "MoTe₂ ends, before relaxing and in one cell of its face, in Te, Mo at 1.8 Å", "Nb₂AlC ends, before relaxing and in one cell of its face, in Nb, C at 1.3 Å, Nb at 2.5 Å"], "other_endings": [], "bonding": "shortest distance across 2.85 Å (Nb–Te, the film's atom first); contacts within 1.17 times their covalent radii and 0.7 Å of both atoms' shortest: Nb–Te 21.4 per nm² at 2.85–2.97 Å", "structure": {"cell_A": [[0.0, 6.142, 0.0], [-5.319, -3.071, 0.0], [0.0, 0.0, 53.76]], "symbols": "Te Mo Te Te Mo Te Te Mo Te Te Mo Te Te Mo Te Te Mo Te Te Mo Te Te Mo Te Te Mo Te Te Mo Te Te Mo Te Te Mo Te Al Nb C Nb Al Nb C Nb Al Nb C Nb Al Nb C Nb Al Nb C Nb Al Nb C Nb Al Nb C Nb Al Nb C Nb", "substrate_atoms": 36, "positions_from_the_learned_potential_A": [[-1.78, 1.02, 7.36], [-3.55, 2.05, 9.15], [-1.78, 1.02, 10.95], [-3.55, 2.05, 14.42], [-1.77, 1.02, 16.22], [-3.55, 2.05, 18.01], [-1.77, 1.02, 21.54], [-3.55, 2.05, 23.34], [-1.77, 1.02, 25.13], [-3.53, 2.03, 28.54], [-1.76, 1.25, 30.38], [-3.53, 2.03, 32.36], [-3.55, -2.05, 7.36], [-0.01, 2.05, 9.15], [-3.55, -2.05, 10.95], [0.0, 2.05, 14.42], [-3.55, -2.05, 16.22], [0.0, 2.05, 18.01], [-3.55, -2.05, 21.54], [0.0, 2.05, 23.34], [-3.55, -2.05, 25.13], [-5.3, -1.04, 28.53], [-3.74, 3.96, 30.38], [-5.3, -1.04, 32.37], [-0.0, 4.09, 7.36], [-1.78, -1.02, 9.15], [-0.01, 4.09, 10.95], [-1.77, 5.12, 14.42], [0.0, 4.09, 16.22], [-1.77, 5.12, 18.01], [0.0, 4.09, 21.54], [-1.77, 5.12, 23.34], [0.0, 4.09, 25.13], [-1.76, 5.1, 28.77], [-5.1, 0.88, 30.39], [-1.76, 5.1, 31.9], [-5.3, 2.02, 46.4], [-4.42, 0.48, 44.16], [-0.88, 3.55, 42.92], [-5.31, 2.02, 41.65], [-4.42, 0.48, 39.41], [-5.3, 2.02, 37.16], [-0.88, 3.55, 35.9], [-4.43, 0.49, 34.67], [-5.3, -1.05, 46.4], [-4.42, 3.55, 44.16], [-0.88, 0.48, 42.92], [-5.31, -1.05, 41.65], [-4.42, 3.55, 39.41], [-5.31, -1.05, 37.17], [-0.87, 0.48, 35.9], [-4.41, 3.56, 34.67], [-2.64, 3.56, 46.4], [-1.76, 2.02, 44.16], [-3.53, 2.02, 42.92], [-2.65, 3.56, 41.65], [-1.76, 2.02, 39.41], [-2.65, 3.55, 37.16], [-3.53, 2.02, 35.93], [-1.76, 2.01, 34.67], [-2.64, 0.49, 46.4], [-1.76, 5.09, 44.16], [-3.53, -1.05, 42.92], [-2.65, 0.49, 41.65], [-1.76, 5.09, 39.41], [-2.65, 0.49, 37.16], [-3.53, -1.05, 35.9], [-1.76, 5.09, 34.66]], "relaxed_positions_A": [[-1.78, 1.02, 7.36], [-3.55, 2.05, 9.15], [-1.78, 1.02, 10.95], [-3.55, 2.05, 14.42], [-1.77, 1.02, 16.22], [-3.55, 2.05, 18.01], [-1.77, 1.02, 21.54], [-3.55, 2.05, 23.34], [-1.77, 1.02, 25.13], [-3.54, 2.03, 28.5], [-1.78, 1.27, 30.39], [-3.54, 2.02, 32.35], [-3.55, -2.05, 7.36], [-0.01, 2.05, 9.15], [-3.55, -2.05, 10.95], [0.0, 2.05, 14.42], [-3.55, -2.05, 16.22], [0.0, 2.05, 18.01], [-3.55, -2.05, 21.54], [0.0, 2.05, 23.34], [-3.55, -2.05, 25.13], [-5.31, -1.04, 28.51], [-3.76, 3.93, 30.39], [-5.31, -1.04, 32.36], [-0.0, 4.09, 7.36], [-1.78, -1.02, 9.15], [-0.01, 4.09, 10.95], [-1.77, 5.12, 14.42], [0.0, 4.09, 16.22], [-1.77, 5.12, 18.01], [0.0, 4.09, 21.54], [-1.77, 5.12, 23.34], [0.0, 4.09, 25.13], [-1.77, 5.1, 28.77], [-5.08, 0.88, 30.39], [-1.77, 5.1, 31.88], [-5.3, 2.03, 46.45], [-4.42, 0.49, 44.22], [-0.87, 3.56, 42.97], [-5.3, 2.03, 41.71], [-4.42, 0.49, 39.46], [-5.3, 2.02, 37.21], [-0.88, 3.57, 35.95], [-4.43, 0.48, 34.72], [-5.3, -1.04, 46.45], [-4.42, 3.56, 44.22], [-0.87, 0.49, 42.97], [-5.3, -1.04, 41.71], [-4.42, 3.56, 39.46], [-5.3, -1.05, 37.22], [-0.87, 0.48, 35.95], [-4.43, 3.58, 34.7], [-2.64, 3.56, 46.45], [-1.76, 2.02, 44.22], [-3.53, 2.03, 42.97], [-2.64, 3.56, 41.71], [-1.76, 2.03, 39.46], [-2.65, 3.55, 37.21], [-3.53, 2.02, 35.93], [-1.73, 2.03, 34.7], [-2.64, 0.49, 46.45], [-1.76, 5.1, 44.22], [-3.53, -1.04, 42.97], [-2.64, 0.49, 41.71], [-1.76, 5.1, 39.46], [-2.65, 0.49, 37.21], [-3.52, -1.04, 35.95], [-1.76, 5.1, 34.73]], "largest_force_eV_per_A": 0.027}, "run_times": ["structure search with the learned potential PET-MAD and D3 (68 atoms): 85 s on 16 vCPUs (AMD EPYC).", "r²SCAN+rVV10 potentials and edges of a bulk crystal in our DFT code (6 atoms): 4 s on 16 vCPUs (AMD EPYC).", "HSE06 band edges of a bulk crystal in our DFT code (6 atoms): 31 s on 16 vCPUs (Intel Xeon).", "r²SCAN+rVV10 relaxation of a slab in our DFT code, 3 runs (32 to 68 atoms): 32 to 319 s each on 16 vCPUs (Intel Xeon).", "r²SCAN+rVV10 single point of a slab in our DFT code, 3 runs (32 to 68 atoms): 37 to 155 s each on 16 vCPUs (AMD EPYC, Intel Xeon)."]}